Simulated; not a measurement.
{"series": "Pairs of P on a site of N with a defect on a site of N in wurtzite GaN, at the charge +2", "what_changes": "the partner", "about": "These values are gathered from the members' own records, and the series may have further members that aren't given here. A pair of members is compared in the methods that have both. The methods disagree on it if two put it in opposite orders, each by more than any stated margin, and it's otherwise too close to tell if one is within that margin. Signs are counted likewise. A percentage is null where the mean size is within the margin. Agreement between methods doesn't show that they're right.", "quantities": [{"quantity": "the relaxation volume with the Fermi level tied to the conduction band's edge, in Å³", "methods_and_checks": ["Plane-wave PAW DFT, from supercells' stresses, with each method on its own lattice. Against measurements, and as a share of their mean size, HSE06 missed the volumes of 12 dopants in Si, Ge, GaAs and diamond by 20% on average, the pressure shifts of 16 levels in Si, Ge, GaAs and InP by 19%, and the traceless dipoles of 6 defects in Si and diamond by 26%, with every clear sign right. Most of those levels' shifts are largely the band's own. No other host was checked, and so no oxide or nitride."], "members": [{"member": "As on a site of N", "HSE06": 42.0, "DD-r²SCAN": 41.3, "r²SCAN": 41.5}, {"member": "F on a site of N", "HSE06": 33.2, "DD-r²SCAN": 32.4, "r²SCAN": 32.5}, {"member": "P on a site of N", "HSE06": 39.4, "DD-r²SCAN": 38.7, "r²SCAN": 38.8}], "agreement": {"margin": 0.7, "all methods": {"on_each_member's_sign": {"agree": 3, "disagree": 0}, "on_each_pair's_order": {"agree": 3, "disagree": 0}}, "DD-r²SCAN against HSE06": {"on_each_member's_sign": {"agree": 3, "disagree": 0}, "on_each_pair's_order": {"agree": 3, "disagree": 0}, "mean_difference": -0.733, "mean_absolute_difference_as_percent_of_the_mean_size": 1.9, "mean_absolute_difference_in_changes_between_members_as_percent_of_their_mean_size": 1.1}, "r²SCAN against HSE06": {"on_each_member's_sign": {"agree": 3, "disagree": 0}, "on_each_pair's_order": {"agree": 3, "disagree": 0}, "mean_difference": -0.6, "mean_absolute_difference_as_percent_of_the_mean_size": 1.6, "mean_absolute_difference_in_changes_between_members_as_percent_of_their_mean_size": 2.3}}}]}